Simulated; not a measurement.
{"formula": "Y4MgRh3O12", "space_group": "P-1", "property": "magnetic ground state among collinear orders", "method": {"name": "r²SCAN", "program": "dft", "known_error": "On oxides and halides that come out as metals without a U in our tests, it told rightly whether a magnet has a net moment or is an antiferromagnet in 25 of 44, and gave moments to 32 of 38 that have no magnetic order. Its competing phases and elements may have used one too. Put on one zero, their energies agreed within 0.13 meV per atom in nine of ten, but about one magnetic run in fifty ended in another state."}, "notes": ["The moments are spins alone, and a site's is that within a sphere whose radius is about 0.4 of its atom's shortest bond.", "A label such as Rh1 counts that element's sites, in the structure's order.", "Without a U, r²SCAN can turn an insulating oxide or halide with moments into a metal.", "r²SCAN can give a metal moments that are too large, or that the real one lacks, and can choose the wrong order."], "caution": "Some of these results are doubtful; see the notes after them.", "structure": {"cell": {"a": 5.251, "b": 5.691, "c": 7.605, "alpha": 89.88, "beta": 90.47, "gamma": 90.66}, "sites": [["Y", "2i", 0.0276, 0.4202, 0.7599], ["Y", "2i", 0.4787, 0.9255, 0.7589], ["Mg", "1a", 0, 0, 0], ["Rh", "1b", 0, 0, 0.5], ["Rh", "1e", 0.5, 0.5, 0], ["Rh", "1h", 0.5, 0.5, 0.5], ["O", "2i", 0.1202, 0.9537, 0.2523], ["O", "2i", 0.1854, 0.6914, 0.9473], ["O", "2i", 0.1871, 0.6953, 0.5679], ["O", "2i", 0.3156, 0.1942, 0.5639], ["O", "2i", 0.3182, 0.1922, 0.9441], ["O", "2i", 0.3741, 0.4518, 0.2494]], "relaxed_in": "r²SCAN", "starting_structure": "a guess, made by putting other elements into another crystal's structure, and relaxing or resizing it with learned potentials"}, "values": {"magnetic_order": "ferromagnetic", "kind_of_order_is_decided_in_this_method": false, "net_moment_μB_per_formula_unit": 1.0, "magnetisation_T": 0.051, "site_moments_μB": {"Rh1": 0.2, "Rh2": 0.2, "Rh3": 0.15, "O4": 0.06, "O6": 0.03}, "spin_polarisation_at_fermi_level_percent": -94, "whole_band_gap_of_the_insulating_spin_eV": 1.25, "list_of_orders": [{"order": "parallel spins", "energy_meV_per_magnetic_atom": 0}, {"order": "spins opposed in none of the Rh2–Rh3 pairs at 3.80 Å, all of the Rh1–Rh3 pairs at 3.89 Å, all of the Rh1–Rh1 pairs at 5.25 Å and half of the Rh1–Rh2 pairs at 5.40 Å", "energy_meV_per_magnetic_atom": 2.4}, {"order": "spins opposed in none of the Rh2–Rh3 pairs at 3.80 Å, all of the Rh1–Rh3 pairs at 3.89 Å, all of the Rh1–Rh1 pairs at 5.25 Å and none of the Rh1–Rh2 pairs at 5.40 Å", "energy_meV_per_magnetic_atom": 2.5}]}, "ground_state": {"method": "r²SCAN", "program": "dft", "energy_above_hull_meV_per_atom": 10}, "notes_on_the_results": {"notes": ["By their coarse meshes of k-points, the list's energies can be several meV off.", "The polarisation is averaged over about 0.1 eV, and is negative since it favours the minority spin.", "The magnetic order is undecided, since the lowest states are too close to rank with confidence. One of them has opposed spins and no net moment, and the values are for another. The pairs that O bridges at over 140° are Rh–O–Rh at 3.85 Å (141°) and 3.89 Å (141°).", "This is the lowest state found from 21 collinear starts. The list's distances and energies, per Rh, are from rougher runs with fewer k-points, on the structure relaxed from parallel spins. With the two compared states relaxed and with the full k-points, the best other state lies 2.0 meV per Rh higher. The list leaves out further states, from +4.7 up.", "The ground state's Fermi level lies about 0.2 eV below a gap of about 0.9 eV, with 1 hole between them for every 20 atoms. It is a half-metal, with its gap in the majority spin. The polarisation's average reaches an edge of that gap, so the polarisation isn't a half-metal's 100% in the other spin, and the crystal may only be near one."]}}